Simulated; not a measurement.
{"formula": "La5RuSi2", "space_group": "Pbam", "property": "orbital make-up of the electronic states", "method": {"name": "r²SCAN, with Löwdin's projections of the states", "program": "our DFT code", "known_error": "In our tests on 61 crystals, our DFT code and VASP agreed within 0.05 eV on a centre and 1 point on a share nine times in ten, but another choice of orbitals often changes a share by 10 to 60% of itself, and typically moves a centre by 0.1 eV, or by 0.3 for an early metal's d and 0.7 for a metal's p."}, "notes": ["Our DFT code projects the states on free atoms' orbitals, made orthogonal by Löwdin's method, and our own script averages over energy, so counts and shares are approximate.", "A shell's centre is the mean energy of the middle 80% of its filled states, over all its element's atoms, and its marks are the means around their 10% and 90% points. Its count includes its share of the bonds, so a formally empty shell has one too.", "Energies are from the Fermi level, and states are counted down to −12 eV, or −17 for La 5d and Si 3p. A shell may have gaps between its marks, so its centre is a mean and needn't be a level. Weight in a distant band can pull a mark far out, and the centre too.", "Densities of states are of both spins, and are converged to about 5%, except beside narrow peaks and in dips. Those at the Fermi level are averaged over about 0.1 eV, so beside a steep edge they take in its tail.", "The rest of the states lies in shells that aren't named, such as most elements' outer s, or in no orbital, as between the atoms. Most metals' empty p shells aren't projected on, so their neighbours' counts and shares take in part of that weight.", "The d shell of La is wide enough to take in part of the neighbours' states, so its weight in the filled states and at the Fermi level can be too high.", "The f shell of La is empty in the free atom, so its count is mixed in from other states, and its weight in the filled states and at the Fermi level depends much on the projection."], "values": {"filled_shells": {"La 5d": {"electrons_per_atom": 2.1, "centre_eV": -1.75, "lower_mark_eV": -4.4, "upper_mark_eV": -0.3}, "La 4f": {"electrons_per_atom": 0.2, "centre_eV": -1.45, "lower_mark_eV": -2.9, "upper_mark_eV": -0.3}, "Ru 4d": {"electrons_per_atom": 7.4, "centre_eV": -2.23, "lower_mark_eV": -2.7, "upper_mark_eV": -1.5}, "Si 3p": {"electrons_per_atom": 3.0, "centre_eV": -1.57, "lower_mark_eV": -2.6, "upper_mark_eV": -0.7}}, "states_at_the_fermi_level_per_eV_per_atom": 0.84, "mean_states_per_eV_per_atom_in_ranges_from_the_fermi_level": {"−1.5 to 0 eV": 0.76, "−0.3 to 0 eV": 0.66, "0 to 0.3 eV": 0.91, "0 to 1.5 eV": 1.04}, "shares_at_the_fermi_level_percent": {"La 5d": 71, "La 4f": 7, "Si 3p": 6, "Ru 4d": 4, "the rest": 12}, "states_at_the_fermi_level_per_eV_per_atom_of_its_element": {"La 5d": 0.96, "La 4f": 0.091, "Ru 4d": 0.28, "Si 3p": 0.21}}, "structure": {"cell": {"a": 8.073, "b": 12.158, "c": 4.655}, "sites": [["La", "2a", 0, 0, 0], ["La", "4g", 0.1363, 0.2964, 0], ["La", "4h", 0.1968, 0.5708, 0.5], ["Ru", "2c", 0, 0.5, 0], ["Si", "4h", 0.0794, 0.8313, 0.5]], "relaxed_in": "r²SCAN", "starting_structure": "a guess, made by putting other elements into another crystal's structure, and relaxing or resizing it with learned potentials"}, "ground_state": {"method": "r²SCAN", "program": "our DFT code", "energy_above_hull_meV_per_atom": 0, "magnetic_order": "none"}, "notes_on_the_results": {"notes": ["Within 1.5 eV of the Fermi level the density of states, per eV and atom and averaged over about 0.1 eV, is highest (1.38) at +1.15 eV. Within 1.5 eV of the Fermi level it is lowest (0.41) at −0.35 eV."]}, "run_times": {"this_property": ["Our DFT code, r²SCAN single point with density of states (16 atoms, 120 k-points, 672-point k-mesh for the density of states): 2.1 min on 16 vCPUs (Intel Xeon)."]}}